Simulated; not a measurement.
{"series": "Adsorption of compounds of C on fluorinated rutile SnO₂(110), with 4.7 terminal F and 4.7 bridging F per nm²", "what_changes": "the ligands", "about": "These values are gathered from the members' own records, and the series may have further members that aren't given here. A pair of members is compared in the methods that have both. The methods disagree on it if two put it in opposite orders, each by more than any stated margin, and it's otherwise too close to tell if one is within that margin. Signs are counted likewise. A percentage is null where the mean size is within the margin. Agreement between methods doesn't show that they're right.", "quantities": [{"quantity": "adsorption energy, in eV", "methods_and_checks": ["Plane-wave PAW DFT, with one adsorbate in a periodic slab's cell. A learned potential proposed the poses, r²SCAN+rVV10 relaxed the best, and the other functionals took its lowest structure, which they relaxed again on metals and left as it was elsewhere, so another form may be lower in them. Each value is for the lowest structure found in which the adsorbate stays whole, counted from the clean slab and the free adsorbate, and is negative for binding. A member that reacted in every start, or in effect in its lowest structure, is missing. Reactions weren't searched for and no barrier was calculated, so a member with no remark on a lower product may be only metastable too. Members can also differ in their cell, as each one's coverage shows, and unlike surfaces in their slab's thickness and in how fully they're ended."], "members": [{"member": "CH4", "note": "0.8 per nm²; no bond to the surface; its class is unchecked against measurements", "r²SCAN+rVV10": -0.17, "rev-vdW-DF2": -0.13, "RPBE-D3": -0.14, "HSE06-D3": -0.17, "ωB97M-V": -0.17}, {"member": "CHF3", "note": "0.8 per nm²; no bond to the surface; its class is unchecked against measurements", "r²SCAN+rVV10": -0.35, "rev-vdW-DF2": -0.24, "RPBE-D3": -0.18, "HSE06-D3": -0.27, "ωB97M-V": -0.33}, {"member": "CF4", "note": "0.8 per nm²; no bond to the surface; its class is unchecked against measurements", "r²SCAN+rVV10": -0.25, "rev-vdW-DF2": -0.15, "RPBE-D3": -0.1, "HSE06-D3": -0.16, "ωB97M-V": -0.23}], "agreement": {"margin": 0.05, "all methods": {"on_each_member's_sign": {"agree": 3, "disagree": 0}, "on_each_pair's_order": {"agree": 1, "disagree": 0, "too_close_to_tell": 2}}, "rev-vdW-DF2 against r²SCAN+rVV10": {"on_each_member's_sign": {"agree": 3, "disagree": 0}, "on_each_pair's_order": {"agree": 2, "disagree": 0, "too_close_to_tell": 1}, "mean_difference": 0.0833, "mean_absolute_difference_as_percent_of_the_mean_size": 32.5, "mean_absolute_difference_in_changes_between_members_as_percent_of_their_mean_size": 38.9}, "RPBE-D3 against r²SCAN+rVV10": {"on_each_member's_sign": {"agree": 3, "disagree": 0}, "on_each_pair's_order": {"agree": 1, "disagree": 0, "too_close_to_tell": 2}, "mean_difference": 0.117, "mean_absolute_difference_as_percent_of_the_mean_size": 45.5, "mean_absolute_difference_in_changes_between_members_as_percent_of_their_mean_size": 77.8}, "HSE06-D3 against r²SCAN+rVV10": {"on_each_member's_sign": {"agree": 3, "disagree": 0}, "on_each_pair's_order": {"agree": 2, "disagree": 0, "too_close_to_tell": 1}, "mean_difference": 0.0567, "mean_absolute_difference_as_percent_of_the_mean_size": 22.1, "mean_absolute_difference_in_changes_between_members_as_percent_of_their_mean_size": 50.0}, "ωB97M-V against r²SCAN+rVV10": {"on_each_member's_sign": {"agree": 3, "disagree": 0}, "on_each_pair's_order": {"agree": 3, "disagree": 0}, "mean_difference": 0.0133, "mean_absolute_difference_as_percent_of_the_mean_size": 5.2, "mean_absolute_difference_in_changes_between_members_as_percent_of_their_mean_size": 11.1}}}]}